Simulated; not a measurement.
{"film": "amorphous In–Ga–Zn oxide (In:Ga:Zn = 1:1:2)", "defect": "one added F", "series": "Added F atoms in amorphous In–Ga–Zn oxide (In:Ga:Zn = 1:1:2), from site to site", "method": "Plane-wave PAW DFT in our DFT code, at the one k-point (¼, ¼, ¼) and at the film's own fixed lattice. r²SCAN found the structures, with the middle of a smooth cutoff at 330 eV in the searches and then at 540 eV. HSE06, DD-PBE0 and HISS are single points at those structures, at 510 eV. DD-PBE0 has 1/ε∞ = 0.28 of exact exchange, by the film's calculated ε∞, and HISS is a double range-separated hybrid. An even number of electrons was relaxed without spin, and then tested for a lower magnetic state in r²SCAN, but not in the hybrids. \"HSE06, relaxed\" is no single point, but has each structure converged again in HSE06. At each charge DFT relaxed starting structures about the site. Where a first round of those gave a form of the wanted sort, with an even number of electrons, a learned potential proposed more. The lowest form of that sort was taken, which needn't be the lowest in the cell. Where hops were searched, it then settled, step by step, into any lower minimum that it reaches with its charge kept, either over less than 0.2 eV or, if that minimum is no hop away, by a way no higher than its lowest hop. The film wasn't annealed about it. Only the ion F⁻ was searched, between the film's atoms or in the place of an O that it pushes out. The first starts lay within about 3.5 Å of the chosen O, and were followed wherever they relaxed to. A hop moves the defect by over 1.5 Å, or changes which anions are bonded to each other. It keeps its charge all the way, and in r²SCAN has a barrier back of at least 0.15 eV. Ways on which the charge leaves for a band weren't aimed at, and don't count. A move of under 2.5 Å counts only if the ion both loses a metal and gains one. Changing places with an O was hardly searched. A hop may only cross the void that it's in, and leaving that can take several times as much, so the lowest doesn't show how mobile it is. A hop's barrier is r²SCAN's highest saddle over the start, with no zero-point energy or correction for images. Where it has several, those within 0.1 eV of that one were tested too, and some lower ones, as where its prefactor is large. Its rate adds the waiting time over any of them that lengthens the wait by a quarter or more in some method. An untested one may still be the slowest. A rate is along that one way, and counts no time in any minimum but the start. A hop's end may fall further. A single hop may be undone, so these aren't the activation energies of diffusion. Climbing-image nudged elastic bands (NEBs) ran towards the likeliest neighbouring minima. A saddle was sought at each hump, and any that converged was relaxed down both sides, until saddles, or NEBs with no hump, joined the two ends, or a few rounds had run. The lowest hops found are given, with each sort of end in turn. Rates are from harmonic transition-state theory with quantum modes and no thermal expansion, times Skodje and Truhlar's tunnelling factor for a parabolic barrier. A prefactor is one saddle's rate divided by exp(−barrier/kT), so it includes the zero-point energy, which the barrier leaves out. Every method's rate has r²SCAN's prefactor, in which any other mode within 15 cm⁻¹ of zero counts as 15. The modes are the whole cell's, at the lower cutoff. Structures and charges are r²SCAN's. A way that was still unjoined after a few rounds of NEBs was dropped, unless those put it under every joined hop, in which case more were run. In, Ga and Zn count as bonded to O, F or N within 2.65, 2.35 and 2.5 Å, and to Cl within 0.35 more. Two anions are bonded within 2.1 Å, or 2.3 with Cl. A metal's count of O leaves out an added O₂. Its bond to O is broken or made if it passes that length by 0.15 Å on both sides.", "film's_making": "The film is modelled by 8 cubic, periodic and stoichiometric cells of 162 atoms, with no surface and no hydrogen of their own. A learned potential cooled each from a melt, at 30 K/ps from 1,900 to 700 K, at no pressure. Most compositions were cooled more slowly, but those like this one then tend to crystallise. r²SCAN relaxed the cells to zero pressure, though a cube keeps a shear stress of about 1 GPa, and aged them: it put a vacancy (neutral, and +2) or a proton at each O, or a hydride beside each metal atom, relaxed, undid that and relaxed again, and kept any form that was over 0.04 eV lower with no O–O or metal–metal bond. A wider search can still find lower ones. A sputtered or ALD film isn't made so, and its structure may differ.", "known_errors": "At 14 sites of seven such defects in two compositions, r²SCAN's search was repeated with about twice the starts and paths. Two, of F and Cl in an O's place, found lower starts and hadn't ended. Of the others' 14 lowest barriers, eight stayed within 0.05 eV, and six fell, by 3 to 23%, so a lower hop is often missed. Converged again in cells four times as large, in r²SCAN at the lower cutoff, 13 barriers moved by 0.06 eV (root mean square; 4% of their mean), and one of them by about 20%. Another, which moves 26 atoms, didn't converge there. At the same structures, 94 r²SCAN barriers, none of them O₂'s, differed in VASP by 0.05 eV (root mean square; 4% of their mean), and the oxide ion's by 9%. Against the RPA at the same structures, 131 barriers of F, Cl, N₂ and the oxide ion differed by 8% in r²SCAN, 4% in HSE06, 5% in DD-PBE0 and 14% in HISS (root mean squares, over their mean of 1.3 eV). These defects' prefactors weren't tested, and nor was the harmonic approximation.", "lab_check": "We know of no measured barrier or rate that is surely this defect's, so these values are unchecked.", "cell": {"atoms": "In18 Ga18 Zn36 O90", "side_Å": 12.73, "film's_density_g/cm³": 5.67}, "site": "cell 4, site 136, an O that was chosen at random, apart from its cell's others, though its defect then led to a lower form of the cell", "charges": [{"charge": "−1", "start": {"it_is": "a fluoride ion", "its_anions": [{"atom": "F", "its_metals_(and_how_many_O_each_has)": "Ga at 2.05 Å (4 O), In at 2.19 Å (5 O)", "Bader_charge_e": -0.81}]}, "search": "21 relaxations at neighbouring places, 28 NEBs and 29 saddles, some of which may be the same", "hops": [{"hop": "F moves to another place", "its_move_Å": 3.65, "its_metals": {"kept": "none", "lost": "InGa", "gained": "GaZn2"}, "saddles_on_the_way": 1, "film's_change": {"furthest_move": "F by 3.65 Å", "move_over_0.5_Å": "1 F, 3 O and 2 Zn", "bonds_broken": "6 Zn–O", "bonds_made": "6 Zn–O"}, "saddle": {"its_unstable_mode_moves_most": "F", "its_anions": [{"atom": "F", "its_metals_(and_how_many_O_each_has)": "Zn at 1.90 Å (4 O), Zn at 2.01 Å (4 O)", "Bader_charge_e": -0.78}], "atoms_within_3.5_Å_of_the_moving_F_xyz": "F 0.00 0.00 0.00; Zn -1.29 -0.32 -1.36; Zn 0.15 1.97 0.36; O 1.01 1.05 1.95; O -0.99 -2.26 -1.06; O -1.23 1.89 -1.48; O 1.67 0.49 -2.17; O -1.98 -0.54 2.04; Ga 0.49 -3.15 -0.51; In -0.53 0.27 3.22; Ga 2.78 0.46 1.76; Zn 2.57 1.89 -1.15; O -3.35 -0.36 -0.69; O 3.43 0.66 0.05; O 1.27 3.17 -0.73", "imaginary_wavenumber_cm⁻¹": 60}, "end": {"it_is": "a fluoride ion", "its_anions": [{"atom": "F", "its_metals_(and_how_many_O_each_has)": "Zn at 1.96 Å (3 O), Zn at 2.06 Å (3 O), Ga at 2.23 Å (4 O)", "Bader_charge_e": -0.79}]}, "end_over_the_start_eV": {"r²SCAN": 0.29, "HSE06": 0.17, "DD-PBE0": 0.12, "HISS": -0.04, "HSE06, relaxed": 0.16}, "barrier_eV": {"r²SCAN": 1.07, "HSE06": 0.98, "DD-PBE0": 0.96, "HISS": 0.89, "HSE06, relaxed": 0.98}, "barrier's_range_across_methods": {"eV": 0.19, "percent_of_their_mean": 19}, "zero-point_change_eV": 0.03, "rates": {"100 °C": {"prefactor_THz": 3.4, "log10_of_the_rate_per_second": {"r²SCAN": -2.0, "HSE06": -0.7, "DD-PBE0": -0.4, "HISS": 0.5, "HSE06, relaxed": -0.7}, "range_in_decades": 2.5}, "250 °C": {"prefactor_THz": 4.3, "log10_of_the_rate_per_second": {"r²SCAN": 2.3, "HSE06": 3.2, "DD-PBE0": 3.4, "HISS": 4.1, "HSE06, relaxed": 3.2}, "range_in_decades": 1.8}, "400 °C": {"prefactor_THz": 4.8, "log10_of_the_rate_per_second": {"r²SCAN": 4.6, "HSE06": 5.3, "DD-PBE0": 5.5, "HISS": 6.0, "HSE06, relaxed": 5.4}, "range_in_decades": 1.4}}}, {"hop": "F moves to another place", "its_move_Å": 4.38, "its_metals": {"kept": "none", "lost": "InGa", "gained": "InZn2"}, "saddles_on_the_way": 1, "film's_change": {"furthest_move": "F by 4.38 Å", "move_over_0.5_Å": "1 F and 1 O", "bonds_broken": "1 Zn–O", "bonds_made": "1 Zn–O"}, "saddle": {"its_unstable_mode_moves_most": "F", "its_anions": [{"atom": "F", "its_metals_(and_how_many_O_each_has)": "Ga at 1.99 Å (4 O), Zn at 2.37 Å (4 O)", "Bader_charge_e": -0.8}], "atoms_within_3.5_Å_of_the_moving_F_xyz": "F 0.00 0.00 0.00; Ga 0.96 -0.32 -1.71; Zn 2.06 0.26 1.14; O 2.24 -0.90 -0.43; O -0.29 0.79 -2.55; O 0.02 -1.88 2.02; Zn 1.34 -2.42 0.52; O -1.48 2.35 0.56; In -2.04 -1.49 1.42; O 1.16 1.42 2.51; O -1.74 0.28 2.61; O 0.39 -1.92 -2.55; O -2.37 -1.72 -1.72; Zn -0.02 -0.43 3.43", "imaginary_wavenumber_cm⁻¹": 126}, "end": {"it_is": "a fluoride ion", "its_anions": [{"atom": "F", "its_metals_(and_how_many_O_each_has)": "In at 2.08 Å (5 O), Zn at 2.38 Å (4 O), Zn at 2.49 Å (4 O)", "Bader_charge_e": -0.8}]}, "end_over_the_start_eV": {"r²SCAN": 0.66, "HSE06": 0.67, "DD-PBE0": 0.68, "HISS": 0.68, "HSE06, relaxed": 0.67}, "barrier_eV": {"r²SCAN": 1.27, "HSE06": 1.35, "DD-PBE0": 1.4, "HISS": 1.58, "HSE06, relaxed": 1.35}, "barrier's_range_across_methods": {"eV": 0.31, "percent_of_their_mean": 22}, "zero-point_change_eV": -0.07, "rates": {"100 °C": {"prefactor_THz": 480.0, "log10_of_the_rate_per_second": {"r²SCAN": -2.5, "HSE06": -3.6, "DD-PBE0": -4.2, "HISS": -6.7, "HSE06, relaxed": -3.6}, "range_in_decades": 4.2}, "250 °C": {"prefactor_THz": 390.0, "log10_of_the_rate_per_second": {"r²SCAN": 2.3, "HSE06": 1.6, "DD-PBE0": 1.1, "HISS": -0.7, "HSE06, relaxed": 1.6}, "range_in_decades": 3.0}, "400 °C": {"prefactor_THz": 350.0, "log10_of_the_rate_per_second": {"r²SCAN": 5.0, "HSE06": 4.4, "DD-PBE0": 4.1, "HISS": 2.7, "HSE06, relaxed": 4.4}, "range_in_decades": 2.3}}}], "barriers_of_the_other_hops_that_were_found,_in_r²SCAN_at_the_lower_cutoff_eV": [1.35, 1.78, 2.28]}], "note_on_the_runs": "A run of rough relaxations has up to four, with the time of all and the steps of the longest.", "run_times": ["rough r²SCAN relaxations of a search, in our DFT code, 12 runs (163 atoms): 184 to 1,821 s each on 4 vCPUs (AMD EPYC, Intel Xeon).", "rough r²SCAN bands, with their saddles and descents, in our DFT code, 57 runs (163 atoms): 241 to 7,390 s each on 4 vCPUs (AMD EPYC, Intel Xeon).", "r²SCAN saddle search and single point, in our DFT code, 2 runs (163 atoms): 286 to 440 s each on 8 vCPUs (AMD EPYC, Intel Xeon).", "single points in HSE06, DD-PBE0, HISS, with the search for lower states, in our DFT code, 4 runs (163 atoms): 38 to 48 s each on one H100.", "HSE06 saddle search and single point, in our DFT code, 2 runs (163 atoms): 28 to 35 s each on one H100.", "r²SCAN relaxation and single point, in our DFT code, 2 runs (163 atoms): 155 to 277 s each on 8 vCPUs (AMD EPYC, Intel Xeon).", "HSE06 relaxation and single point, in our DFT code, 2 runs (163 atoms): 21 to 24 s each on one H100.", "the whole cell's rough r²SCAN force constants, by finite differences, in our DFT code, 3 runs (163 atoms): 192 to 208 s each on one H100."]}